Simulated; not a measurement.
{"material": "amorphous Ge₂₁As₉Te₄₇.₆Se₂₂.₄", "family": "chalcogenide glasses", "design": {"Ge": 21, "As": 9, "Sb": 0, "Si": 0, "Ga": 0, "chalcogens": {"Te": 68, "Se": 32}}, "nominal_atomic_percent": {"Ge": 21, "As": 9, "Te": 47.6, "Se": 22.4}, "method": "One small cell of this glass, which a learned potential quenched from the melt. r²SCAN-D3 in the DFT code relaxed the atoms without spin, in a cell whose volume the potential had set, and HSE06 was run on the result. A gap lies between a cell's highest filled and lowest empty levels at Γ. The gap without tail states leaves about four orbitals per hundred atoms out of each band. The formation energy is from the elements' crystals, with no correction. The quench is many orders of magnitude faster than any real melt's, and the glass has no hydrogen or pores, so a deposited film may be denser or lighter. This composition may crystallise or unmix when it is really melted. In tests r²SCAN-D3 lowered the potential's resting cells by 20 to 75 meV/atom, so the potential's structures are approximate.", "check_against_measurements": "None of these values has been checked against measurements.", "atoms_in_the_cell": {"As": 8, "Ge": 17, "Se": 18, "Te": 39}, "shows_crystalline_order": false, "formation_energy_ev_per_atom": -0.014, "r2scan_gap_ev": 0.675, "r2scan_gap_without_tail_states_ev": 1.183, "hse06_gap_ev": 1.057, "hse06_gap_without_tail_states_ev": 1.597, "relaxation": {"converged": true, "steps": 29, "energy_change_ev": -2.973, "largest_force_left_ev_per_angstrom": 0.055}, "structure_from_the_learned_potential": {"cubic_cell_side_angstrom": 14.053, "positions_angstrom": {"As": [[9.969, 12.245, 12.92], [13.908, 8.229, 3.466], [3.345, 10.834, 3.403], [0.425, 6.329, 9.38], [13.468, 8.756, 6.966], [5.616, 8.115, 3.217], [1.368, 5.439, 11.544], [4.905, 11.645, 11.602]], "Ge": [[1.369, 2.074, 4.471], [6.776, 4.393, 7.336], [10.306, 2.185, 7.694], [7.849, 2.145, 7.431], [12.46, 1.513, 5.025], [7.919, 3.435, 0.798], [12.857, 2.613, 10.379], [2.184, 13.434, 10.822], [13.557, 10.691, 3.706], [3.72, 6.865, 0.099], [4.827, 2.127, 5.448], [4.384, 3.208, 0.252], [0.929, 2.269, 13.241], [12.836, 0.169, 11.177], [2.195, 3.94, 7.334], [9.473, 9.43, 10.211], [5.937, 10.631, 5.815]], "Se": [[5.889, 3.664, 2.033], [10.94, 13.95, 7.685], [13.56, 1.99, 2.972], [10.737, 13.115, 10.806], [4.02, 12.598, 9.543], [11.443, 3.435, 5.997], [5.373, 8.313, 5.668], [2.113, 3.205, 1.042], [0.354, 0.778, 6.189], [10.609, 3.197, 9.839], [4.653, 5.069, 12.836], [1.623, 4.35, 5.059], [0.171, 12.956, 9.69], [3.259, 5.937, 8.024], [5.565, 4.428, 5.282], [3.457, 1.29, 3.663], [8.38, 10.659, 11.952], [0.047, 3.974, 8.503]], "Te": [[2.619, 11.971, 12.91], [11.938, 10.692, 13.882], [3.674, 11.916, 5.766], [7.028, 0.751, 5.409], [10.724, 6.469, 0.397], [13.361, 11.274, 6.246], [5.314, 12.117, 2.148], [11.889, 7.698, 5.03], [1.284, 12.187, 2.54], [9.773, 3.122, 2.574], [6.917, 11.376, 8.151], [10.632, 13.718, 5.016], [8.543, 6.328, 7.336], [9.624, 0.429, 2.116], [1.52, 8.142, 5.505], [11.981, 9.058, 10.911], [9.465, 10.474, 7.823], [1.368, 7.501, 13.151], [5.502, 8.739, 13.887], [11.866, 6.548, 9.813], [7.749, 6.499, 3.316], [5.028, 0.813, 13.458], [7.393, 11.217, 3.698], [1.095, 9.349, 9.607], [4.814, 9.046, 11.13], [8.56, 5.333, 13.166], [7.86, 1.1, 13.598], [7.128, 0.77, 9.516], [3.559, 6.528, 2.672], [2.437, 1.974, 11.108], [13.22, 4.202, 12.562], [3.56, 1.754, 7.705], [9.358, 8.273, 1.975], [5.214, 4.725, 9.41], [7.039, 3.025, 11.054], [13.597, 0.103, 13.684], [3.476, 9.182, 8.369], [8.211, 7.114, 9.962], [11.34, 11.384, 2.472]]}}, "structure_relaxed_by_dft": {"cubic_cell_side_angstrom": 14.053, "positions_angstrom": {"As": [[9.992, 12.178, 12.791], [13.393, 8.27, 2.968], [2.832, 10.846, 3.3], [0.439, 6.86, 9.504], [13.395, 8.4, 6.578], [6.016, 7.753, 3.177], [1.465, 5.555, 11.451], [4.653, 11.383, 12.042]], "Ge": [[1.416, 2.452, 4.871], [7.023, 4.531, 7.574], [10.481, 2.367, 7.821], [8.057, 2.251, 7.443], [12.516, 1.787, 5.196], [7.914, 3.001, 0.841], [13.012, 2.688, 10.365], [2.109, 13.179, 10.955], [12.957, 10.629, 3.539], [3.897, 6.669, 0.257], [5.004, 2.403, 5.681], [4.444, 2.773, 0.367], [0.981, 2.111, 13.263], [12.84, 0.196, 10.931], [2.336, 4.09, 7.812], [9.392, 9.741, 9.844], [5.64, 10.683, 5.514]], "Se": [[5.886, 3.107, 2.181], [11.423, 0.262, 7.892], [13.694, 2.596, 3.267], [10.692, 13.214, 10.674], [4.023, 12.31, 9.865], [11.413, 3.697, 6.088], [5.662, 8.27, 5.506], [2.204, 2.489, 1.198], [0.352, 1.026, 6.425], [10.786, 3.466, 9.964], [4.45, 4.702, 12.993], [1.682, 4.7, 5.62], [0.229, 12.947, 9.55], [3.512, 6.036, 8.812], [5.515, 4.766, 5.725], [3.486, 1.652, 3.999], [8.286, 10.931, 11.632], [0.039, 3.961, 8.668]], "Te": [[2.229, 11.789, 13.108], [11.788, 10.375, 13.454], [3.24, 11.613, 5.826], [7.283, 1.231, 5.198], [10.044, 6.511, 13.685], [12.735, 10.909, 6.168], [4.493, 12.522, 2.081], [11.727, 7.368, 4.753], [0.737, 12.279, 2.675], [10.143, 3.253, 2.098], [6.685, 11.558, 7.719], [10.707, 14.005, 4.823], [8.718, 6.518, 7.348], [10.674, 0.486, 2.063], [1.256, 8.176, 4.796], [12.003, 9.855, 10.315], [9.311, 10.787, 7.44], [1.566, 7.341, 13.352], [5.731, 8.506, 13.874], [11.941, 7.071, 10.156], [7.953, 5.942, 3.553], [5.312, 0.902, 12.834], [6.703, 11.361, 3.209], [1.48, 9.26, 9.778], [4.986, 8.892, 11.274], [7.657, 5.258, 13.47], [7.743, 0.479, 0.114], [7.179, 0.731, 9.318], [3.78, 6.371, 2.823], [2.484, 1.748, 11.205], [13.469, 4.187, 12.583], [3.854, 1.962, 7.985], [9.66, 7.637, 2.201], [5.895, 4.694, 9.92], [7.815, 2.917, 10.88], [13.436, 0.076, 13.49], [3.176, 8.443, 7.726], [8.456, 7.298, 10.029], [10.851, 11.233, 2.123]]}}, "run_times": ["a learned potential's quench at 0.5 K/ps in LAMMPS, 4 melts to a run, 4 runs (399 to 401 atoms): 6,162 to 6,342 s each on 4 vCPUs (AMD EPYC).", "a learned potential's quench of 6 small cells in LAMMPS (82 atoms): 217 s on 4 vCPUs (AMD EPYC).", "r²SCAN-D3 relaxation, 6 runs (79 to 82 atoms): 153 to 614 s each on 16 vCPUs (Intel Xeon).", "r²SCAN-D3 single point, 6 runs (79 to 82 atoms): 12 to 32 s each on 16 vCPUs (Intel Xeon).", "HSE06 single point, 6 runs (79 to 82 atoms): 40 to 104 s each on 16 vCPUs (AMD EPYC, Intel Xeon)."]}